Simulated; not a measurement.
{"formula": "Ca2NiPd3", "space_group": "R-3m", "property": "orbital make-up of the electronic states", "method": {"name": "r²SCAN, with Löwdin's projections of the states", "program": "our DFT code", "known_error": "In our tests on 61 crystals, our DFT code and VASP agreed within 0.05 eV on a centre and 1 point on a share nine times in ten, but another choice of orbitals often changes a share by 10 to 60% of itself, and typically moves a centre by 0.1 eV, or by 0.3 for an early metal's d and 0.7 for a metal's p."}, "notes": ["Our DFT code projects the states on free atoms' orbitals, made orthogonal by Löwdin's method, and our own script averages over energy, so counts and shares are approximate.", "A shell's centre is the mean energy of the middle 80% of its filled states, over all its element's atoms, and its marks are the means around their 10% and 90% points. Its count includes its share of the bonds, so a formally empty shell has one too.", "Energies are from the Fermi level, and states are counted down to −12 eV. A shell may have gaps between its marks, so its centre is a mean and needn't be a level. Weight in a distant band can pull a mark far out, and the centre too.", "Densities of states are of both spins, and are converged to about 5%, except beside narrow peaks and in dips. Those at the Fermi level are averaged over about 0.1 eV, so beside a steep edge they take in its tail.", "The rest of the states lies in shells that aren't named, such as most elements' outer s, or in no orbital, as between the atoms. Most metals' empty p shells aren't projected on, so their neighbours' counts and shares take in part of that weight.", "The empty d shell of Ca is projected on for the shares, and not for the counts.", "The d shell of Ca is wide enough to take in part of the neighbours' states, so its weight at the Fermi level can be too high."], "caution": "The crystal's structure or ground state is in some doubt; see the notes after the results.", "values": {"filled_shells": {"Ni 3d": {"electrons_per_atom": 9.0, "centre_eV": -1.26, "lower_mark_eV": -3.1, "upper_mark_eV": -0.5}, "Pd 4d": {"electrons_per_atom": 9.5, "centre_eV": -3.05, "lower_mark_eV": -4.4, "upper_mark_eV": -1.4}}, "states_at_the_fermi_level_per_eV_per_atom": 0.61, "mean_states_per_eV_per_atom_in_ranges_from_the_fermi_level": {"−1.5 to 0 eV": 1.14, "−0.3 to 0 eV": 0.54, "0 to 0.3 eV": 0.58, "0 to 1.5 eV": 0.45}, "shares_at_the_fermi_level_percent": {"Ni 3d": 34, "Pd 4d": 29, "Ca 3d": 10, "the rest": 27}, "states_at_the_fermi_level_per_eV_per_atom_of_its_element": {"Ca 3d": 0.18, "Ni 3d": 1.24, "Pd 4d": 0.36}}, "structure": {"cell": {"a": 5.444, "c": 12.503}, "sites": [["Ca", "6c", 0, 0, 0.3727], ["Ni", "3a", 0, 0, 0], ["Pd", "9d", 0.5, 0, 0.5]], "relaxed_in": "r²SCAN", "starting_structure": "a guess, made by putting other elements into another crystal's structure, and relaxing or resizing it with learned potentials"}, "ground_state": {"method": "r²SCAN", "program": "our DFT code", "energy_above_hull_meV_per_atom": 5, "magnetic_order": "ferromagnetic", "kind_of_order_is_decided_in_this_method": false}, "notes_on_the_results": {"notes": ["Within 1.5 eV of the Fermi level the density of states, per eV and atom and averaged over about 0.1 eV, is highest (1.83) at −0.90 eV. Within 1.5 eV of the Fermi level it is lowest (0.29) at +0.65 eV.", "The remaining notes are on the crystal's structure and ground state.", "The magnetic order is undecided, since the lowest states are too close to rank with confidence. DFT often gives a metal weak moments that the real one lacks, so this one's may not be real."]}, "run_times": {"this_property": ["Our DFT code, r²SCAN single point with density of states, 2 runs (12 atoms, 8×8×8 k-mesh, 15×15×15 k-mesh for the density of states, spin-polarised): 4.9 to 7.0 min each on 16 vCPUs.", "Of these, the runs added for the analysis of the shells (methods run: r²SCAN) used 78 vCPU-minutes.", "Of these, the runs added for the analysis of the Fermi level (methods run: r²SCAN) used 1.9 vCPU-hours.", "A calculation may also rest on runs that weren't added for it."]}}